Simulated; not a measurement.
{"subject": "a clean grain boundary", "material": "MoSi2 (C11b)", "boundary": "(323) twin boundary", "method": "Plane-wave PAW DFT in our DFT code, at 0 K, without vibrations or spin–orbit coupling. The cell is a periodic bicrystal of 90 atoms, with two equivalent boundaries about 13 Å apart. r²SCAN relaxed its atoms (to 0.01 eV/Å, from a shaken start in place of the program's test for saddles) and its third vector, with the other two held at r²SCAN's bulk lattice. The boundary's energy is the bicrystal's excess over the perfect crystal, on the same k-points in the plane. The work of separation is the energy to part one boundary into two faces in the same repeat, so it has no plastic work and no larger reconstruction. The faces are as the cut leaves them, and may keep part of the boundary. r²SCAN relaxed the faces on a coarser mesh, and their energy is on the bicrystal's. The values in PBEsol and RPBE are single points on r²SCAN's structures, scaled evenly to each method's own bulk volume. The bicrystal's mesh has 70 k-points, a Gaussian smearing of 0.15 eV is extrapolated to none, and the smooth cutoff's middle is 450 eV in r²SCAN, 450 eV in PBEsol and 450 eV in RPBE. The search for lower electronic states was on for these energies.", "search": "Potentials only proposed the structures. 298 trials, many with annealing, varied the grains' slide and the boundary's number of atoms, in repeats of up to 2 coincidence cells, at the crystal's own composition. Most ran on the learned potential NEP89, and the learned potential PET-MAD ranked the best. The first two searches, which were independent, ended on the same energy. r²SCAN relaxed 4 candidates, and this is the lowest that ended soundly, or the simplest within 0.003 J/m² plus 0.7% of it. The cut is the weakest that the potential found among 70 flat and wavy ones.", "lab_check": "Our energies of conducting compounds' boundaries have no lab check, as we found no usable measurement.", "our_tests": "These are of samples from all our crystals. Of 62 boundaries searched again, about three times as long and from other seeds, 4 fell by 3 to 5% in energy and no other by over 1%. In 30, grains 1.7 times as thick changed the energy by 1.3% on average (at most 6.5%), and the excess volume by 0.03 Å (10% of its mean). Relaxing 13 again, with no symmetry and the program's own tolerances and test for saddles, left 12 within 0.5%, while one grain of the other transformed. On six, VASP's r²SCAN was within 3% of our DFT code's in the work of separation, and in the energy within 4%, or 0.003 J/m² for a twin of 0.02.", "doubts": ["Its work of separation is an upper bound, as a larger repeat or a further search may find a weaker cut."], "geometry": {"relation": "The upper grain is the lower one turned by 180° about the boundary's normal.", "disorientation_deg": 44, "lower_grain's_directions": {"x": "[10-1]"}, "r²SCAN_lattice_constants_A": [3.202, 3.202, 7.818], "in_series": ["twins by 180° about the boundary's normal"]}, "boundary_energy_J_m2": {"r²SCAN": 1.645, "PBEsol": 1.619, "RPBE": 1.46}, "work_of_separation_J_m2": {"r²SCAN": 3.33, "PBEsol": 3.71, "RPBE": 2.86}, "agreement": "The methods agree on the sign of the boundary's energy, and span 11% of r²SCAN's value. The methods agree on the sign of the work of separation, and span 26% of r²SCAN's value.", "r²SCAN_form": {"about": "A bond joins unlike atoms within 3.28 Å, so any between like atoms go uncounted. An atom is disturbed if its nearest shells, of twelve or more atoms, lie, as a root mean square, over a tenth of the shortest bond from their places in either grain. A hole's radius is the distance from its middle to the nearest nucleus. Counts are for one boundary.", "excess_volume_A3_per_A2": 0.18, "repeat_in_coincidence_cells": 1, "repeat's_area_A2": 47.7, "the_boundary's_plane_is": "no mirror or glide plane", "disturbed_atoms_per_nm2": 37.8, "net_bonds_missing_per_nm2": 12.6, "bonds_cut_in_separation_per_nm2": 16.8, "shortest_distances_A": {"bicrystal": {"Mo–Mo": 2.72, "Mo–Si": 2.46, "Si–Si": 2.41}, "bulk": {"Mo–Mo": 3.2, "Mo–Si": 2.6, "Si–Si": 2.58}}, "roomiest_hole's_radius_A": {"bicrystal": 2.05, "bulk": 1.73}}, "r²SCAN_sites": {"about": "The 12 most disturbed of the boundary's unlike sites, and then the bulk's.", "columns": ["element", "height_over_the_boundary_A", "in_each_repeat", "bonds", "shortest_bond_A", "mean_bond_A", "voronoi_volume_A3", "bader_charge_e"], "rows": [["Si", -0.73, 1, 4, 2.51, 2.53, 13.7, -0.02], ["Si", -0.7, 1, 4, 2.48, 2.53, 13.7, -0.14], ["Mo", -0.72, 1, 8, 2.46, 2.52, 13.4, 0.14], ["Mo", 0.4, 1, 8, 2.48, 2.61, 14.3, 0.25], ["Si", 0.43, 1, 4, 2.52, 2.59, 14.7, -0.1], ["Si", 1.36, 1, 5, 2.51, 2.58, 13.0, -0.08], ["Si", 0.42, 1, 4, 2.55, 2.64, 14.5, -0.1], ["Si", -1.36, 1, 5, 2.46, 2.57, 13.9, -0.12], ["Mo", -1.44, 1, 9, 2.52, 2.59, 14.0, 0.18], ["Mo", 1.35, 1, 10, 2.51, 2.58, 13.1, 0.13], ["Si", -1.42, 1, 4, 2.55, 2.58, 13.8, -0.05], ["Si", 1.37, 1, 5, 2.51, 2.57, 12.9, -0.13], ["Mo", "bulk", null, 10, 2.6, 2.61, 13.3, 0.15], ["Si", "bulk", null, 5, 2.6, 2.61, 13.4, -0.08]]}, "r²SCAN_other_forms": [{"repeat_in_coincidence_cells": 1, "boundary_energy_J_m2": 2.169, "excess_volume_A3_per_A2": 0.19}, {"repeat_in_coincidence_cells": 1, "boundary_energy_J_m2": 2.183, "excess_volume_A3_per_A2": 0.28}], "r²SCAN_structure": {"about": "The relaxed bicrystal, in Cartesian Å. One boundary lies at z = 12.78, and the other at about 0.", "cell": [[5.438, -5.643, 0.0], [3.011, 5.643, 0.0], [0.0, 0.0, 25.569]], "atoms": ["Mo 3.88 -3.08 0.40", "Si 2.15 -1.21 0.42", "Si 5.74 -4.96 0.43", "Mo 2.72 3.97 1.35", "Si 6.32 0.15 1.36", "Si 4.48 2.10 1.37", "Si 5.68 -2.26 2.02", "Mo 3.90 -0.34 2.13", "Si 2.11 1.54 2.13", "Si 3.33 -2.74 2.92", "Mo 5.12 -4.65 2.94", "Si 1.50 -0.87 2.97", "Si 5.70 0.50 3.81", "Mo 3.90 2.38 3.81", "Si 7.53 -1.39 3.82", "Si 3.31 -0.01 4.61", "Mo 5.11 -1.90 4.63", "Si 1.47 1.85 4.64", "Si 4.53 -4.30 5.47", "Si 2.69 -2.42 5.49", "Mo 0.89 -0.54 5.49", "Si 3.31 2.71 6.32", "Mo 5.11 0.82 6.32", "Si 6.91 -1.06 6.33", "Si 4.53 -1.58 7.13", "Si 2.69 0.30 7.15", "Mo 6.33 -3.46 7.15", "Si 0.30 -0.21 7.99", "Si 3.90 -3.98 8.01", "Mo 2.10 -2.10 8.02", "Mo 6.32 -0.73 8.83", "Si 4.52 1.17 8.85", "Si 2.69 3.04 8.87", "Si 3.91 -1.23 9.65", "Si 5.73 -3.13 9.66", "Mo 2.08 0.64 9.68", "Si 8.11 0.11 10.49", "Mo 6.32 1.99 10.56", "Si 4.50 3.88 10.57", "Mo 2.08 3.38 11.34", "Si 5.76 -0.40 11.37", "Si 3.92 1.45 11.43", "Si 5.07 -2.69 12.06", "Mo 3.35 -0.85 12.07", "Si 1.56 0.97 12.09", "Mo 4.57 3.08 13.18", "Si 6.29 1.21 13.20", "Si 2.71 4.96 13.21", "Mo 5.72 -3.97 14.13", "Si 2.13 -0.15 14.14", "Si 3.97 -2.10 14.15", "Si 2.77 2.26 14.80", "Mo 4.55 0.34 14.91", "Si 6.34 -1.54 14.91", "Si 5.12 2.74 15.71", "Mo 3.33 4.65 15.73", "Si 6.95 0.87 15.75", "Si 2.75 -0.50 16.60", "Mo 4.55 -2.38 16.60", "Si 0.92 1.39 16.60", "Si 5.13 0.01 17.39", "Mo 3.34 1.90 17.41", "Si 6.98 -1.85 17.42", "Si 3.92 4.30 18.25", "Si 5.76 2.42 18.27", "Mo 7.56 0.54 18.28", "Si 5.14 -2.71 19.11", "Mo 3.33 -0.82 19.11", "Si 1.54 1.06 19.11", "Si 3.92 1.58 19.92", "Si 5.76 -0.30 19.93", "Mo 2.12 3.46 19.94", "Si 8.15 0.21 20.78", "Si 4.55 3.98 20.80", "Mo 6.35 2.10 20.80", "Mo 2.12 0.73 21.61", "Si 3.93 -1.17 21.63", "Si 5.76 -3.04 21.65", "Si 4.54 1.23 22.43", "Si 2.72 3.13 22.44", "Mo 6.37 -0.64 22.47", "Si 0.34 -0.11 23.27", "Mo 2.13 -1.99 23.34", "Si 3.94 -3.88 23.35", "Mo 6.36 -3.38 24.13", "Si 2.69 0.40 24.15", "Si 4.53 -1.45 24.21", "Si 3.38 2.69 24.84", "Mo 5.10 0.85 24.85", "Si 6.89 -0.97 24.87"]}, "run_times": ["search for the boundary's low forms, on the learned potential NEP89 (in LAMMPS) and the learned potential PET-MAD, 2 runs: 311 to 361 s each on 16 vCPUs (AMD EPYC).", "r²SCAN relaxation of the bulk, in our DFT code (3 atoms): 138 s on 16 vCPUs (AMD EPYC).", "r²SCAN relaxation of one form of the boundary, with single points of it and of the perfect crystal, in our DFT code, 4 runs (90 atoms): 305 to 426 s each on 16 vCPUs (AMD EPYC, Intel Xeon).", "r²SCAN single points of the bicrystal and the perfect crystal, in our DFT code, 3 runs (90 atoms): 488 to 598 s each on 16 vCPUs (AMD EPYC, Intel Xeon).", "search for the weakest cut, on the learned potential PET-MAD (90 atoms): 92 s on 16 vCPUs (AMD EPYC).", "r²SCAN relaxation and single point of the cleaved cell, in our DFT code (90 atoms): 511 s on 32 vCPUs (Intel Xeon).", "PBEsol relaxation of the bulk, in our DFT code (3 atoms): 99 s on 16 vCPUs (AMD EPYC).", "PBEsol single points of the bicrystal and the perfect crystal, in our DFT code (90 atoms): 350 s on 16 vCPUs (Intel Xeon).", "PBEsol single point of the cleaved cell, in our DFT code (90 atoms): 222 s on 32 vCPUs (AMD EPYC).", "RPBE relaxation of the bulk, in our DFT code (3 atoms): 151 s on 16 vCPUs (AMD EPYC).", "RPBE single points of the bicrystal and the perfect crystal, in our DFT code (90 atoms): 288 s on 16 vCPUs (AMD EPYC).", "RPBE single point of the cleaved cell, in our DFT code (90 atoms): 287 s on 32 vCPUs (AMD EPYC)."]}